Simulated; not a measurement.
{"film": "amorphous In–Zn oxide (In:Zn = 1:1)", "defect": "an oxygen vacancy", "series": "Oxygen vacancies in amorphous In–Zn oxide (In:Zn = 1:1), from site to site", "method": "Plane-wave PAW DFT in our DFT code, at the one k-point (¼, ¼, ¼) and at the film's own fixed lattice. r²SCAN found the structures, with the middle of a smooth cutoff at 330 eV in the searches and then at 540 eV. HSE06, DD-PBE0 and HISS are single points at those structures, at 510 eV. DD-PBE0 has 1/ε∞ = 0.248 of exact exchange, by the film's calculated ε∞, and HISS is a double range-separated hybrid. An even number of electrons was relaxed without spin, and then tested for a lower magnetic state in r²SCAN, but in the hybrids only at saddles with a narrow gap. \"HSE06, relaxed\" is no single point, but has each structure converged again in HSE06. At each charge DFT relaxed starting structures about the site, and for a full shell that stayed there a learned potential proposed more. The lowest form at the site was taken, which needn't be the lowest in the cell. Where hops were searched, it then settled, step by step, into any lower minimum that it reaches with its electrons kept, either over less than 0.2 eV or, if that minimum is no hop away, by a way no higher than its lowest hop. Values are for the settled form unless they say otherwise. A vacancy lies at that O site of the perfect film which is left over when all O are matched to those by the least movement, so it can move while trapped electrons stay on some of the same metals. An ionised one often settles at another site, and its main level then includes that move. Annealing, which wasn't done, would let an ionised one find lower sites and the glass close up further about it, and so raise its levels. A hop moves an O or H by over 1.5 Å to another site, or changes what an H is bonded to. It keeps any trapped electrons at every minimum and saddle on its way, and in r²SCAN has a barrier back of at least 0.15 eV. Its barrier is r²SCAN's highest saddle over the start, with no zero-point energy or correction for images. Where it has several, those within 0.1 eV of that one were tested too, and some lower ones, as where its prefactor is large. Its rate adds the waiting time over any of them that lengthens the wait by a quarter or more in some method. An untested one may still be the slowest. A rate is along that one way, and counts no time in any minimum but the start. A hop's end may fall further. A single hop may be undone, so these aren't the activation energies of diffusion. Climbing-image nudged elastic bands (NEBs) ran towards the likeliest neighbouring minima. A saddle was sought at each hump, and any that converged was relaxed down both sides, until saddles, or NEBs with no hump, joined the two ends, or a few rounds had run. The lowest hops found are given, with each sort of end in turn. Rates are from harmonic transition-state theory with quantum modes and no thermal expansion, times Skodje and Truhlar's tunnelling factor for a parabolic barrier. A prefactor is one saddle's rate divided by exp(−barrier/kT), so it includes the zero-point energy, which the barrier leaves out. Every method's rate has r²SCAN's prefactor, in which any other mode within 15 cm⁻¹ of zero counts as 15. The modes are the whole cell's, at the lower cutoff. Structures and charges are r²SCAN's. In, Ga and Zn count as bonded to O within 2.65, 2.35 and 2.5 Å, and to H within 2.45, 2.2 and 2.25. A bond to O is broken or made if it passes that by 0.15 Å on both sides. Coordinates are in Å from the O, the vacant site, the H or the middle of two H.", "film's_making": "The film is modelled by 7 cubic, periodic and stoichiometric cells of 162 atoms, with no surface and no hydrogen of their own. A learned potential cooled each from a melt, at 10 K/ps from 1,900 to 700 K, at no pressure. 5 more of this film's cells were dropped for beginning to crystallise. r²SCAN relaxed the cells to zero pressure, though a cube keeps a shear stress of about 1 GPa, and aged them: it put a vacancy (neutral, and +2) or a proton at each O, or a hydride beside each metal atom, relaxed, undid that and relaxed again, and kept any form that was over 0.04 eV lower with no O–O or metal–metal bond. A wider search can still find lower ones. A sputtered or ALD film isn't made so, and its structure may differ.", "known_errors": "At 34 sites r²SCAN's search was repeated with twice the effort and another seed. Of their 50 lowest barriers, 37 stayed within 0.05 eV. The rest moved by a median of 24%, and three several-fold, mostly as the defect began in another form. At the full cutoff and with opposite finite differences, 12 hops' r²SCAN prefactors moved by 0.08 of a decade (root mean square; 20%), but the harmonic approximation itself wasn't tested. Converged again in cells eight times as large, in r²SCAN at the lower cutoff, 61 barriers moved by 0.10 eV (root mean square; 12% of their mean), and most where the defect rearranges the film widely. Nine more had saddles whose filled level lay over r²SCAN's conduction edge or within 0.3 eV of it, and at least four of those ionised. Even with their electrons kept at the defect, the nine fell by 25% on average (17% in HSE06 at those structures), and two by over 75%. At the same structures, 31 r²SCAN barriers differed in VASP by 0.05 eV (root mean square; 6%). Against the RPA at the same structures, 36 barriers of defects with H were on average 12% lower in r²SCAN, and 7 to 8% in HSE06 and DD-PBE0, while HISS's scattered by 12%. For 24 of bare vacancies, the root mean square difference was 5% in HSE06 and DD-PBE0, 10% in r²SCAN and 14% in HISS. ", "lab_check": "We found no measured barrier or rate that is known to be this defect's, so these values are unchecked. Models of films' anneals and transistors' drift that were built on like calculations have missed their tests against measurements.", "cell": {"atoms": "In36 Zn36 O90", "side_Å": 12.78, "film's_density_g/cm³": 6.32}, "site": "cell 6, site 148 (In2Zn2), an O that was chosen at random, apart from its cell's others", "charges": [{"charge": "+2", "start": {"vacant_O_site_in_the_perfect_film": {"its_metals_(and_how_many_O_each_has)": "Zn at 1.95 Å (4 O), In at 2.07 Å (5 O), Zn at 2.08 Å (4 O), In at 2.14 Å (6 O)", "Bader_charge_e": -1.28, "electron's_potential_energy_over_the_mean_at_O_eV": -0.32}}, "search": "13 relaxations at neighbouring places, 38 NEBs and 39 saddles", "hops": [{"hop": "the vacancy moves", "saddles_on_the_way": 3, "film's_change": {"furthest_move": "O by 2.09 Å", "move_over_0.5_Å": "3 O and 1 Zn", "bonds_broken": "6 Zn–O", "bonds_made": "2 In–O and 3 Zn–O"}, "saddle": {"its_unstable_mode_moves_most": "O", "moving_O's_metals": "Zn at 2.00 Å (4 O), In at 2.03 Å (5 O), In at 2.08 Å (5 O)", "atoms_within_3.5_Å_of_the_moving_O_xyz": "O 0.00 0.00 0.00; Zn -1.81 0.28 0.81; In 0.44 -1.69 1.03; In 0.58 1.40 -1.43; O -1.97 1.84 -0.24; O -1.79 -1.92 0.72; Zn -1.11 -0.98 -2.30; O 1.63 2.47 0.05; O 2.54 -1.18 1.02; In 1.53 1.71 2.02; O -0.28 0.49 -3.21; Zn 3.07 -0.90 -0.95; O 2.62 0.70 -2.01", "imaginary_wavenumber_cm⁻¹": 159}, "end": {"metals_about_the_emptied_site": "In2Zn2"}, "end_over_the_start_eV": {"r²SCAN": -0.32, "HSE06": -0.4, "DD-PBE0": -0.4, "HISS": -0.53, "HSE06, relaxed": -0.38}, "barrier_eV": {"r²SCAN": 0.26, "HSE06": 0.14, "DD-PBE0": 0.15, "HISS": 0.0, "HSE06, relaxed": 0.15}, "barrier's_range_across_methods": {"eV": 0.25, "percent_of_their_mean": 181}, "zero-point_change_eV": 0.06, "rates": {"100 °C": {"prefactor_THz": 0.076, "log10_of_the_rate_per_second": {"r²SCAN": 7.4, "HSE06": 8.9, "DD-PBE0": 8.9, "HSE06, relaxed": 8.9}, "range_in_decades": 1.5}, "250 °C": {"prefactor_THz": 0.097, "log10_of_the_rate_per_second": {"r²SCAN": 8.5, "HSE06": 9.6, "DD-PBE0": 9.5, "HSE06, relaxed": 9.6}, "range_in_decades": 1.1}, "400 °C": {"prefactor_THz": 0.11, "log10_of_the_rate_per_second": {"r²SCAN": 9.1, "HSE06": 9.9, "DD-PBE0": 9.9, "HSE06, relaxed": 9.9}, "range_in_decades": 0.8}}, "notes": ["No rate is given where the highest saddle counted, with its zero-point energy, is under 2kT, or where it would pass kT/h, as the theory then fails."]}, {"hop": "the vacancy moves", "saddles_on_the_way": 1, "at_the_highest": "a rearrangement on the way", "film's_change": {"furthest_move": "O by 2.79 Å", "move_over_0.5_Å": "5 O, 1 Zn and 2 In", "bonds_broken": "5 In–O and 5 Zn–O", "bonds_made": "6 In–O and 4 Zn–O"}, "saddle": {"its_unstable_mode_moves_most": "O", "moving_O's_metals": "In at 2.17 Å (6 O), In at 2.29 Å (5 O), In at 2.30 Å (5 O), Zn at 2.32 Å (4 O)", "atoms_within_3.5_Å_of_the_moving_O_xyz": "O 0.00 0.00 0.00; In -1.56 -0.47 1.43; In -1.35 1.16 -1.45; In 2.29 -0.13 -0.15; Zn -0.85 -1.76 -1.25; O -0.64 -0.51 -2.68; O -1.83 -2.23 0.30; O -2.91 0.60 -0.08; O 2.23 1.92 0.39; In 0.09 2.64 1.48; O 2.29 -0.94 1.81; O 0.07 2.50 -1.87; O -1.64 1.53 2.36; O -0.40 -1.42 2.94; Zn 1.04 -0.05 3.15; O 2.51 0.35 -2.17", "imaginary_wavenumber_cm⁻¹": 81}, "end": {"metals_about_the_emptied_site": "In3Zn"}, "end_over_the_start_eV": {"r²SCAN": -0.63, "HSE06": -0.66, "DD-PBE0": -0.66, "HISS": -0.62, "HSE06, relaxed": -0.66}, "barrier_eV": {"r²SCAN": 0.42, "HSE06": 0.65, "DD-PBE0": 0.65, "HISS": 0.96, "HSE06, relaxed": 0.6}, "barrier's_range_across_methods": {"eV": 0.54, "percent_of_their_mean": 82}, "zero-point_change_eV": -0.11, "rates": {"100 °C": {"prefactor_THz": 730.0, "log10_of_the_rate_per_second": {"r²SCAN": 9.2, "HSE06": 6.1, "DD-PBE0": 6.1, "HISS": 1.9, "HSE06, relaxed": 6.7}, "range_in_decades": 7.3}, "250 °C": {"prefactor_THz": 500.0, "log10_of_the_rate_per_second": {"r²SCAN": 10.6, "HSE06": 8.4, "DD-PBE0": 8.5, "HISS": 5.5, "HSE06, relaxed": 8.9}, "range_in_decades": 5.2}, "400 °C": {"prefactor_THz": 430.0, "log10_of_the_rate_per_second": {"r²SCAN": 11.5, "HSE06": 9.7, "DD-PBE0": 9.8, "HISS": 7.4, "HSE06, relaxed": 10.1}, "range_in_decades": 4.0}}}, {"hop": "the vacancy moves", "saddles_on_the_way": 3, "film's_change": {"furthest_move": "O by 2.08 Å", "move_over_0.5_Å": "2 O, 1 Zn and 1 In", "bonds_broken": "2 In–O and 6 Zn–O", "bonds_made": "2 In–O and 5 Zn–O"}, "saddle": {"its_unstable_mode_moves_most": "O", "moving_O's_metals": "In at 2.06 Å (4 O), In at 2.10 Å (6 O), In at 2.44 Å (6 O)", "atoms_within_3.5_Å_of_the_moving_O_xyz": "O 0.00 0.00 0.00; In 0.49 -0.40 1.96; In -0.88 -0.63 -1.80; In 2.30 0.02 -0.80; Zn -2.29 -0.35 0.98; O 2.45 -0.28 1.33; O 0.20 1.67 2.26; O 1.29 -1.07 -2.37; O -2.82 -0.25 -0.78; Zn 0.20 2.86 0.80; O -0.83 -2.73 -1.21; O 1.10 -2.87 0.90; O -1.15 1.24 -2.72; Zn 1.36 -2.70 -1.18; Zn 0.52 2.23 -2.51", "imaginary_wavenumber_cm⁻¹": 107}, "end": {"metals_about_the_emptied_site": "In3"}, "end_over_the_start_eV": {"r²SCAN": -0.59, "HSE06": -0.65, "DD-PBE0": -0.64, "HISS": -0.74}, "barrier_eV": {"r²SCAN": 0.44, "HSE06": 0.45, "DD-PBE0": 0.45, "HISS": 0.46, "HSE06, relaxed": 0.45}, "barrier's_range_across_methods": {"eV": 0.02, "percent_of_their_mean": 4}, "zero-point_change_eV": 0.0, "other_saddles_that_slow_it": [{"over_r²SCAN's_highest_eV": {"r²SCAN": -0.04, "HSE06": -0.02, "DD-PBE0": -0.02, "HISS": -0.02}, "imaginary_wavenumber_cm⁻¹": 76, "zero-point_change_eV": 0.02, "prefactor_THz": {"100 °C": 0.42, "250 °C": 0.46, "400 °C": 0.48}}], "rates": {"100 °C": {"prefactor_THz": 1.4, "log10_of_the_rate_per_second": {"r²SCAN": 5.9, "HSE06": 5.6, "DD-PBE0": 5.6, "HISS": 5.5, "HSE06, relaxed": 5.6}, "range_in_decades": 0.3}, "250 °C": {"prefactor_THz": 1.5, "log10_of_the_rate_per_second": {"r²SCAN": 7.5, "HSE06": 7.4, "DD-PBE0": 7.3, "HISS": 7.3, "HSE06, relaxed": 7.3}, "range_in_decades": 0.3}, "400 °C": {"prefactor_THz": 1.5, "log10_of_the_rate_per_second": {"r²SCAN": 8.5, "HSE06": 8.3, "DD-PBE0": 8.3, "HISS": 8.3, "HSE06, relaxed": 8.3}, "range_in_decades": 0.2}}, "notes": ["At the end, relaxing in HSE06 led to another structure, with a move of 0.6 Å, so that has no value.", "Its rates count the other saddle given too, while the barrier and the prefactor beside them are those of r²SCAN's highest alone. A height over it is from single points at both saddles, as the search left them, with spin tested only at a narrow gap. Relaxed HSE06 takes HSE06's."]}]}, {"charge": "0", "start": {"vacant_O_site_in_the_perfect_film": {"its_metals_(and_how_many_O_each_has)": "Zn at 1.95 Å (4 O), In at 2.07 Å (5 O), Zn at 2.08 Å (4 O), In at 2.14 Å (6 O)", "Bader_charge_e": -1.28, "electron's_potential_energy_over_the_mean_at_O_eV": -0.32}, "trapped_electrons": {"of_the_highest_filled_level": "In with 4 O has 16% (and gains 0.61 e), Zn with 3 O has 14% (and gains 0.38 e), In with 5 O has 5% (and gains 0.19 e)", "closest_of_those_metals": "In–Zn at 2.73 Å, against 3.31 in the perfect film"}}, "search": "14 relaxations at neighbouring places, 13 NEBs and 13 saddles", "ionising": "It can give electrons to the conduction band. In r²SCAN the lowest such way found has its top 0.34 eV over the start. That is only an upper bound, and has no rate, since the band lies well over its true edge at this k-point.", "hops": "None with a converged saddle and its electrons trapped all the way was found within about 3.5 eV, which doesn't show that there is none."}], "note_on_the_runs": "A run of rough relaxations has up to four, with the time of all and the steps of the longest.", "run_times": ["rough r²SCAN relaxations of a search, in our DFT code, 8 runs (161 atoms): 97 to 346 s each on 8 vCPUs (AMD EPYC).", "rough r²SCAN bands, with their saddles and descents, in our DFT code, 51 runs (161 atoms): 166 to 1,477 s each on 8 vCPUs (AMD EPYC, Intel Xeon).", "r²SCAN saddle search and single point, in our DFT code, 3 runs (161 atoms): 187 to 194 s each on 8 vCPUs (AMD EPYC).", "single points in HSE06, DD-PBE0, HISS, with the search for lower states, in our DFT code, 6 runs (161 atoms): 34 to 48 s each on one H200.", "HSE06 saddle search and single point, in our DFT code, 3 runs (161 atoms): 25 to 43 s each on one H200.", "r²SCAN relaxation and single point, in our DFT code, 4 runs (161 atoms): 139 to 257 s each on 8 vCPUs (AMD EPYC).", "HSE06 relaxation and single point, in our DFT code, 3 runs (161 atoms): 18 to 20 s each on one H200.", "the whole cell's rough r²SCAN force constants, by finite differences, in our DFT code, 4 runs (161 atoms): 148 to 153 s each on one H200.", "the whole cell's rough r²SCAN force constants, by finite differences, in our DFT code, 3 runs (161 atoms): 168 to 191 s each on one H100.", "single points in r²SCAN, HSE06, DD-PBE0, HISS, with the search for lower states, in our DFT code, 5 runs (161 atoms): 40 to 58 s each on one H100."]}